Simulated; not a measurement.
{"material": "Pn-3m Cu₂O(111) on Fd-3m Si(111)", "family": "junctions of semiconductors and insulators", "design": {"substrate": "Si", "film": "Cu2O", "fit": 1}, "method": "One abrupt interface between two stoichiometric slabs in vacuum, at 0 K, with the film strained to the substrate. Indices are on the axes of each space group's standard setting. Each crystal was relaxed beforehand in r²SCAN+rVV10 in VASP. The learned potential PET-MAD ranked its faces and endings, and with D3 chose the arrangement, and but for magnetic metals and some other magnets set the film's thinning and inner displacements and each slab's far face, which DFT holds as they are. r²SCAN+rVV10 in our DFT code (PAW, 480 eV, dipole correction) relaxed up to 6 Å on each side of the interface, and the same atoms of each slab alone, for up to three pairs of endings. The values are those of the pair with the highest work of separation less the cost of its two cuts, which is the potential's less what the bare slabs gain in DFT. Band edges are those of the unstrained bulk crystals in HSE06, plus any spin–orbit shift from r²SCAN in VASP, lined up by the atoms' potentials in each slab's middle, and followed to the interface along any field there.", "check_against_measurements": {"summary": "The valence offsets were compared with published measurements on 103 pairs, whatever face was measured, and the conduction offsets on 40, many of them derived from measured gaps. They were 0.91 and 0.93 eV off (root mean square). Half of the valence offsets were within 0.38 eV, but 19 missed by over 1 eV, and the worst by 3.9 eV. Sorted afterwards, those with a face that is said to be made neutral by a partly filled plane, or with a warning of a field, did no better than predicting no change, and those with a gap of over 6 eV were about 1.2 eV off. The work and the dipole are unchecked. About a fifth of the library was added after this comparison: most of its magnets, ordered alloys and semimetals, every crystal of over 24 atoms, and those with Pr, Nd or a noble gas.", "properties": {"valence offset": {"bar": "missed, with a mean error in a change of 0.92 eV, against a bar of 0.35 and 1.76 for predicting no change", "least_change_taken_as_resolved": "0.95 eV"}, "conduction offset": {"bar": "missed, with a mean error in a change of 0.70 eV, against a bar of 0.35 and 1.42 for predicting no change", "least_change_taken_as_resolved": "0.95 eV"}}}, "warnings": ["Nothing tests how far the two crystals would react in time, or whether this interface could be grown. Other faces, endings or oxygen contents can give very different values."], "caution": "Some of these results are doubtful; see the notes after them.", "substrate": {"formula": "Si", "space_group": "Fd-3m", "lattice_lengths_A": [5.431, 5.431, 5.431], "face": "(111)", "cells_in_the_ending": 1, "outer_planes_before_relaxing": "Si, Si at 0.8 Å", "hse06_gap_eV": 1.12, "r2scan_rvv10_gap_without_spin_orbit_coupling_eV": 0.72, "spin_orbit_coupling_included": false}, "film": {"formula": "Cu2O", "space_group": "Pn-3m", "lattice_lengths_A": [4.24, 4.24, 4.24], "face": "(111)", "cells_in_the_ending": 1, "outer_planes_before_relaxing": "O, Cu₄ at 0.6 Å, O at 1.2 Å, O at 2.4 Å", "on_the_relaxed_bare_face": "each element's outermost atom lies at a depth of 0.0 Å for O and 0.8 Å for Cu", "note": "The lattice lengths are the unstrained crystal's, and the bare levels the strained film's.", "hse06_gap_eV": 1.95, "r2scan_rvv10_gap_without_spin_orbit_coupling_eV": 0.79, "spin_orbit_coupling_included": true}, "fit": "3 cells of Cu₂O(111) on 7 of Si(111), with [11-2] along [2-31], in 89.4 Å² and 281 atoms; the film is strained by −2.2% and −2.2% in the plane and +3.8% along its normal", "values": {"valence_offset_eV": -0.57, "conduction_offset_eV": 0.27, "shortest_distance_across_A": 1.67, "alignment": "straddling (type I), with the lower conduction edge in Si and the higher valence edge in Si"}, "standard_errors": {}, "definitions": {"valence_offset_eV": "The film's valence edge less the substrate's.", "conduction_offset_eV": "The film's conduction edge less the substrate's.", "shortest_distance_across_A": "The shortest distance between an atom of the substrate and one of the film."}, "search": ["the learned potential PET-MAD, with D3's dispersion, relaxed 32 placings, and has a work of separation of 2.56 J/m² for this one", "Si ends, before relaxing and in one cell of its face, in Si, Si at 0.8 Å", "Cu₂O ends, before relaxing and in one cell of its face, in O, Cu₄ at 0.6 Å, O at 1.2 Å, O at 2.4 Å", "the far face of Si, away from the interface, is capped with hydrogen, which the count of atoms includes"], "bonding": "shortest distance across 1.67 Å (O–Si, the film's atom first); contacts within 1.17 times their covalent radii and 0.7 Å of both atoms' shortest: O–Si 3.4 per nm² at 1.67–1.73 Å, Cu–Si 12.3 per nm² at 2.27–2.66 Å", "structure": {"cell_A": [[-1.92, 9.977, 0.0], [-7.681, -6.652, 0.0], [0.0, 0.0, 60.48]], "symbols": "Si Si Si Si Si Si Si Si Si Si Si Si Si Si Si Si H Si Si Si Si Si Si Si Si Si Si Si Si Si Si Si Si H Si Si Si Si Si Si Si Si Si Si Si Si Si Si Si Si H Si Si Si Si Si Si Si Si Si Si Si Si Si Si Si Si H Si Si Si Si Si Si Si Si Si Si Si Si Si Si Si Si H Si Si Si Si Si Si Si Si Si Si Si Si Si Si Si Si H Si Si Si Si Si Si Si Si Si Si Si Si Si Si Si Si H O Cu Cu Cu Cu O O Cu Cu Cu Cu O O Cu Cu Cu Cu O O Cu Cu Cu Cu O O Cu Cu Cu Cu O O Cu Cu Cu Cu O O Cu Cu Cu Cu O O Cu Cu Cu Cu O O Cu Cu Cu Cu O O Cu Cu Cu Cu O O Cu Cu Cu Cu O O Cu Cu Cu Cu O O Cu Cu Cu Cu O O Cu Cu Cu Cu O O Cu Cu Cu Cu O O Cu Cu Cu Cu O O Cu Cu Cu Cu O O Cu Cu Cu Cu O O Cu Cu Cu Cu O O Cu Cu Cu Cu O O Cu Cu Cu Cu O O Cu Cu Cu Cu O O Cu Cu Cu Cu O O Cu Cu Cu Cu O O Cu Cu Cu Cu O O Cu Cu Cu Cu O O Cu Cu Cu Cu O", "substrate_atoms": 119, "positions_from_the_learned_potential_A": [[-5.75, -3.32, 8.07], [-3.83, -2.21, 8.83], [-3.83, -2.21, 11.18], [-5.75, -1.11, 11.96], [-5.76, -1.11, 14.3], [-5.76, -3.33, 15.09], [-5.76, -3.33, 17.44], [-3.84, -2.22, 18.22], [-3.84, -2.22, 20.57], [-5.76, -1.11, 21.36], [-5.76, -1.11, 23.71], [-5.76, -3.33, 24.49], [-5.74, -3.34, 26.87], [-3.84, -2.2, 27.74], [-3.83, -2.2, 30.15], [-5.9, -1.1, 30.67], [-5.75, -3.32, 6.58], [-7.67, 0.0, 8.07], [-5.75, 1.11, 8.83], [-5.75, 1.11, 11.18], [-7.67, 2.22, 11.96], [-7.68, 2.22, 14.3], [-7.68, 0.0, 15.09], [-7.68, 0.0, 17.44], [-5.76, 1.11, 18.22], [-5.76, 1.11, 20.57], [-7.68, 2.22, 21.36], [-7.68, 2.22, 23.71], [-7.68, 0.0, 24.49], [-7.67, -0.01, 26.81], [-5.75, 1.1, 27.58], [-5.78, 1.1, 29.9], [-7.69, 2.09, 30.84], [-7.67, 0.01, 6.58], [-3.83, 0.0, 8.07], [-1.91, 1.11, 8.83], [-1.91, 1.11, 11.18], [-3.83, 2.22, 11.96], [-3.84, 2.22, 14.3], [-3.84, 0.0, 15.09], [-3.84, 0.0, 17.44], [-1.92, 1.11, 18.22], [-1.92, 1.11, 20.57], [-3.84, 2.22, 21.36], [-3.84, 2.22, 23.71], [-3.84, 0.0, 24.49], [-3.83, -0.01, 26.86], [-1.93, 1.1, 27.72], [-1.91, 1.11, 30.12], [-3.92, 2.25, 30.73], [-3.83, 0.01, 6.58], [-5.75, 3.33, 8.07], [-3.83, 4.44, 8.83], [-3.83, 4.44, 11.18], [-5.75, 5.55, 11.96], [-5.76, 5.54, 14.3], [-5.76, 3.33, 15.09], [-5.76, 3.33, 17.44], [-3.84, 4.43, 18.22], [-3.84, 4.43, 20.57], [-5.76, 5.54, 21.36], [-5.76, 5.54, 23.71], [-5.76, 3.33, 24.49], [-5.79, 3.33, 26.84], [-3.87, 4.45, 27.57], [-3.86, 4.44, 29.9], [-5.75, 5.56, 30.97], [-5.75, 3.33, 6.58], [-9.59, 3.33, 8.07], [-7.67, 4.44, 8.83], [-7.67, 4.44, 11.18], [-7.67, -4.43, 11.96], [-7.68, -4.43, 14.3], [-7.68, -6.65, 15.09], [-7.68, -6.65, 17.44], [-7.68, 4.43, 18.22], [-7.68, 4.43, 20.57], [-7.68, -4.43, 21.36], [-7.68, -4.43, 23.71], [0.0, 0.0, 24.49], [-7.68, -6.62, 26.86], [-7.68, 4.44, 27.72], [-7.66, 4.37, 30.13], [-7.67, -4.35, 30.85], [-9.59, 3.33, 6.58], [-1.91, 3.33, 8.07], [-7.67, -2.21, 8.83], [-7.67, -2.21, 11.18], [-1.91, 5.55, 11.96], [-1.92, 5.54, 14.3], [-1.92, 3.33, 15.09], [-1.92, 3.33, 17.44], [-7.68, -2.22, 18.22], [-7.68, -2.22, 20.57], [-1.92, 5.54, 21.36], [-1.92, 5.54, 23.71], [-1.92, 3.33, 24.49], [-1.95, 3.29, 26.84], [-7.7, -2.25, 27.51], [-7.72, -2.26, 29.81], [-1.91, 5.54, 30.66], [-1.91, 3.33, 6.58], [-3.83, 6.66, 8.07], [-1.91, 7.76, 8.83], [-1.91, 7.76, 11.18], [-1.91, -1.11, 11.96], [-1.92, -1.11, 14.3], [-3.84, 6.65, 15.09], [-3.84, 6.65, 17.44], [-1.92, 7.76, 18.22], [-1.92, 7.76, 20.57], [-1.92, -1.11, 21.36], [-1.92, -1.11, 23.71], [-3.84, 6.65, 24.49], [-3.87, 6.68, 26.84], [-1.91, 7.76, 27.51], [-1.86, 7.71, 29.8], [-1.73, -1.16, 30.77], [-3.83, 6.66, 6.58], [-7.22, 0.57, 53.9], [-4.66, 2.78, 53.21], [-8.46, -0.51, 53.15], [-7.53, 2.18, 53.15], [-5.67, 0.03, 53.15], [-7.86, 3.89, 52.55], [-4.66, 2.79, 51.32], [-7.86, 3.89, 50.7], [-5.93, 1.68, 50.63], [-4.98, 4.44, 50.63], [-8.83, 1.13, 50.63], [-7.22, 0.57, 49.97], [-7.86, 3.9, 48.86], [-7.22, 0.57, 48.16], [-3.38, 3.89, 48.16], [-4.34, 1.12, 48.16], [-6.26, 3.34, 48.16], [-4.66, 2.79, 47.46], [-7.22, 0.57, 46.32], [-4.66, 2.79, 45.62], [-8.5, -0.54, 45.62], [-7.54, 2.23, 45.62], [-5.62, 0.02, 45.62], [-7.86, 3.9, 44.92], [-4.66, 2.79, 43.78], [-7.86, 3.89, 43.08], [-5.94, 1.68, 43.08], [-4.98, 4.45, 43.08], [-8.82, 1.12, 43.08], [-7.22, 0.57, 42.38], [-7.86, 3.9, 41.24], [-7.22, 0.57, 40.54], [-3.38, 3.89, 40.54], [-4.34, 1.12, 40.54], [-6.26, 3.34, 40.54], [-4.66, 2.79, 39.84], [-7.22, 0.57, 38.7], [-4.66, 2.79, 38.0], [-8.5, -0.54, 38.0], [-7.54, 2.23, 38.0], [-5.62, 0.02, 38.0], [-7.87, 3.89, 37.3], [-4.66, 2.68, 36.17], [-7.75, 3.85, 35.46], [-5.94, 1.57, 35.43], [-4.95, 4.41, 35.63], [-8.81, 1.14, 35.4], [-7.25, 0.5, 34.69], [-7.56, 3.79, 33.65], [-7.31, 0.95, 32.79], [-3.7, 4.83, 32.27], [-4.37, 0.97, 33.31], [-5.86, 3.18, 33.1], [-4.17, 2.58, 32.38], [-1.46, 1.67, 53.9], [-6.58, -2.77, 53.21], [-2.7, 0.6, 53.15], [-1.77, 3.29, 53.15], [-7.59, -5.51, 53.15], [-2.1, 5.0, 52.55], [-6.58, -2.76, 51.32], [-2.1, 5.0, 50.7], [-7.85, -3.86, 50.63], [-6.9, -1.1, 50.63], [-3.07, 2.23, 50.63], [-1.46, 1.68, 49.97], [-2.1, 5.0, 48.86], [-1.46, 1.68, 48.16], [-5.3, -1.65, 48.16], [-6.26, -4.42, 48.16], [-8.18, -2.2, 48.16], [-6.58, -2.76, 47.46], [-1.46, 1.68, 46.32], [-6.58, -2.76, 45.62], [-2.74, 0.57, 45.62], [-1.78, 3.34, 45.62], [-7.54, -5.53, 45.62], [-2.1, 5.0, 44.92], [-6.58, -2.76, 43.78], [-2.1, 5.0, 43.08], [-7.86, -3.87, 43.08], [-6.9, -1.09, 43.08], [-3.06, 2.23, 43.08], [-1.46, 1.68, 42.38], [-2.1, 5.0, 41.24], [-1.46, 1.68, 40.54], [-5.3, -1.65, 40.54], [-6.26, -4.42, 40.54], [-8.18, -2.2, 40.54], [-6.58, -2.76, 39.84], [-1.46, 1.68, 38.7], [-6.58, -2.76, 38.0], [-2.74, 0.57, 38.0], [-1.78, 3.34, 38.0], [-7.54, -5.53, 38.0], [-2.1, 5.0, 37.3], [-6.67, -2.81, 36.18], [-2.18, 4.98, 35.45], [-8.0, -3.89, 35.53], [-7.0, -1.14, 35.47], [-3.06, 2.17, 35.42], [-1.5, 1.7, 34.59], [-2.25, 5.05, 33.64], [-0.64, 2.29, 33.0], [-5.58, -2.34, 33.34], [-6.01, -4.61, 32.48], [-8.26, -1.73, 32.73], [-6.53, -0.99, 32.22], [-5.3, 6.11, 53.9], [-2.74, 8.32, 53.21], [-6.54, 5.04, 53.15], [-3.69, -2.26, 53.15], [-3.75, 5.57, 53.15], [-4.02, -0.54, 52.55], [-2.74, 8.33, 51.32], [-4.02, -0.54, 50.7], [-4.01, 7.22, 50.63], [-1.14, 0.01, 50.63], [-4.99, -3.31, 50.63], [-5.3, 6.11, 49.97], [-4.02, -0.54, 48.86], [-5.3, 6.11, 48.16], [-9.14, 2.78, 48.16], [-2.42, 6.67, 48.16], [-2.42, -1.09, 48.16], [-2.74, 8.33, 47.46], [-5.3, 6.11, 46.32], [-2.74, 8.33, 45.62], [-6.58, 5.0, 45.62], [-3.7, -2.2, 45.62], [-3.7, 5.56, 45.62], [-4.02, -0.54, 44.92], [-2.74, 8.33, 43.78], [-4.02, -0.54, 43.08], [-4.02, 7.22, 43.08], [-1.14, 0.02, 43.08], [-4.98, -3.31, 43.08], [-5.3, 6.11, 42.38], [-4.02, -0.54, 41.24], [-5.3, 6.11, 40.54], [-9.14, 2.78, 40.54], [-2.42, 6.67, 40.54], [-2.42, -1.09, 40.54], [-2.74, 8.33, 39.84], [-5.3, 6.11, 38.7], [-2.74, 8.33, 38.0], [-6.58, 5.0, 38.0], [-3.7, -2.2, 38.0], [-3.7, 5.56, 38.0], [-4.02, -0.53, 37.36], [-2.67, 8.43, 36.16], [-4.14, -0.61, 35.55], [-3.97, 7.28, 35.56], [-1.11, 0.08, 35.37], [-5.03, -3.38, 35.58], [-5.26, 6.1, 35.02], [-4.37, -0.8, 33.78], [-5.67, 5.95, 33.18], [-9.02, 2.74, 33.03], [-2.4, 6.87, 33.03], [-2.63, -1.17, 33.41], [-3.03, 8.63, 32.38]], "relaxed_positions_A": [[-5.75, -3.32, 8.07], [-3.83, -2.21, 8.83], [-3.83, -2.21, 11.18], [-5.75, -1.11, 11.96], [-5.76, -1.11, 14.3], [-5.76, -3.33, 15.09], [-5.76, -3.33, 17.44], [-3.84, -2.22, 18.22], [-3.84, -2.22, 20.57], [-5.76, -1.11, 21.36], [-5.76, -1.11, 23.71], [-5.76, -3.33, 24.49], [-5.72, -3.34, 26.87], [-3.84, -2.19, 27.75], [-3.82, -2.19, 30.17], [-5.9, -1.11, 30.7], [-5.75, -3.32, 6.58], [-7.67, 0.0, 8.07], [-5.75, 1.11, 8.83], [-5.75, 1.11, 11.18], [-7.67, 2.22, 11.96], [-7.68, 2.22, 14.3], [-7.68, 0.0, 15.09], [-7.68, 0.0, 17.44], [-5.76, 1.11, 18.22], [-5.76, 1.11, 20.57], [-7.68, 2.22, 21.36], [-7.68, 2.22, 23.71], [-7.68, 0.0, 24.49], [-7.66, -0.01, 26.81], [-5.74, 1.1, 27.58], [-5.78, 1.08, 29.91], [-7.67, 2.07, 30.88], [-7.67, 0.01, 6.58], [-3.83, 0.0, 8.07], [-1.91, 1.11, 8.83], [-1.91, 1.11, 11.18], [-3.83, 2.22, 11.96], [-3.84, 2.22, 14.3], [-3.84, 0.0, 15.09], [-3.84, 0.0, 17.44], [-1.92, 1.11, 18.22], [-1.92, 1.11, 20.57], [-3.84, 2.22, 21.36], [-3.84, 2.22, 23.71], [-3.84, 0.0, 24.49], [-3.82, -0.01, 26.86], [-1.94, 1.1, 27.73], [-1.91, 1.11, 30.14], [-3.92, 2.23, 30.75], [-3.83, 0.01, 6.58], [-5.75, 3.33, 8.07], [-3.83, 4.44, 8.83], [-3.83, 4.44, 11.18], [-5.75, 5.55, 11.96], [-5.76, 5.54, 14.3], [-5.76, 3.33, 15.09], [-5.76, 3.33, 17.44], [-3.84, 4.43, 18.22], [-3.84, 4.43, 20.57], [-5.76, 5.54, 21.36], [-5.76, 5.54, 23.71], [-5.76, 3.33, 24.49], [-5.79, 3.33, 26.84], [-3.87, 4.46, 27.57], [-3.87, 4.43, 29.91], [-5.74, 5.57, 30.97], [-5.75, 3.33, 6.58], [-9.59, 3.33, 8.07], [-7.67, 4.44, 8.83], [-7.67, 4.44, 11.18], [-7.67, -4.43, 11.96], [-7.68, -4.43, 14.3], [-7.68, -6.65, 15.09], [-7.68, -6.65, 17.44], [-7.68, 4.43, 18.22], [-7.68, 4.43, 20.57], [-7.68, -4.43, 21.36], [-7.68, -4.43, 23.71], [0.0, 0.0, 24.49], [-7.68, -6.62, 26.87], [-7.67, 4.43, 27.73], [-7.65, 4.34, 30.13], [-7.65, -4.38, 30.82], [-9.59, 3.33, 6.58], [-1.91, 3.33, 8.07], [-7.67, -2.21, 8.83], [-7.67, -2.21, 11.18], [-1.91, 5.55, 11.96], [-1.92, 5.54, 14.3], [-1.92, 3.33, 15.09], [-1.92, 3.33, 17.44], [-7.68, -2.22, 18.22], [-7.68, -2.22, 20.57], [-1.92, 5.54, 21.36], [-1.92, 5.54, 23.71], [-1.92, 3.33, 24.49], [-1.95, 3.29, 26.84], [-7.69, -2.25, 27.5], [-7.7, -2.28, 29.8], [-1.89, 5.52, 30.64], [-1.91, 3.33, 6.58], [-3.83, 6.66, 8.07], [-1.91, 7.76, 8.83], [-1.91, 7.76, 11.18], [-1.91, -1.11, 11.96], [-1.92, -1.11, 14.3], [-3.84, 6.65, 15.09], [-3.84, 6.65, 17.44], [-1.92, 7.76, 18.22], [-1.92, 7.76, 20.57], [-1.92, -1.11, 21.36], [-1.92, -1.11, 23.71], [-3.84, 6.65, 24.49], [-3.87, 6.68, 26.84], [-1.91, 7.76, 27.53], [-1.84, 7.71, 29.83], [-1.73, -1.16, 30.79], [-3.83, 6.66, 6.58], [-7.21, 0.58, 53.95], [-4.64, 2.79, 53.26], [-8.45, -0.49, 53.2], [-7.52, 2.19, 53.2], [-5.66, 0.05, 53.2], [-7.85, 3.91, 52.6], [-4.65, 2.8, 51.38], [-7.84, 3.91, 50.75], [-5.92, 1.7, 50.69], [-4.97, 4.46, 50.68], [-8.82, 1.14, 50.68], [-7.21, 0.59, 50.03], [-7.85, 3.91, 48.91], [-7.21, 0.58, 48.21], [-3.36, 3.91, 48.21], [-4.33, 1.14, 48.21], [-6.25, 3.36, 48.21], [-4.65, 2.8, 47.51], [-7.21, 0.59, 46.37], [-4.65, 2.8, 45.67], [-8.48, -0.52, 45.67], [-7.53, 2.25, 45.67], [-5.61, 0.03, 45.67], [-7.85, 3.91, 44.97], [-4.65, 2.8, 43.83], [-7.85, 3.91, 43.13], [-5.92, 1.69, 43.13], [-4.97, 4.47, 43.13], [-8.81, 1.14, 43.13], [-7.21, 0.59, 42.43], [-7.85, 3.91, 41.29], [-7.21, 0.58, 40.59], [-3.36, 3.91, 40.59], [-4.33, 1.14, 40.59], [-6.25, 3.36, 40.59], [-4.65, 2.8, 39.89], [-7.21, 0.59, 38.75], [-4.65, 2.8, 38.05], [-8.48, -0.52, 38.05], [-7.53, 2.25, 38.05], [-5.61, 0.03, 38.05], [-7.85, 3.91, 37.35], [-4.64, 2.68, 36.21], [-7.74, 3.86, 35.51], [-5.94, 1.58, 35.47], [-4.93, 4.4, 35.65], [-8.82, 1.18, 35.42], [-7.25, 0.49, 34.76], [-7.52, 3.85, 33.71], [-7.33, 0.99, 32.87], [-3.63, 4.81, 32.26], [-4.4, 0.93, 33.31], [-5.85, 3.15, 33.12], [-4.16, 2.55, 32.4], [-1.45, 1.69, 53.95], [-6.56, -2.75, 53.26], [-2.69, 0.62, 53.2], [-1.76, 3.3, 53.2], [-7.58, -5.5, 53.2], [-2.09, 5.02, 52.6], [-6.57, -2.74, 51.38], [-2.08, 5.02, 50.75], [-7.84, -3.85, 50.69], [-6.89, -1.09, 50.68], [-3.06, 2.25, 50.68], [-1.45, 1.69, 50.03], [-2.09, 5.02, 48.91], [-1.45, 1.69, 48.21], [-5.28, -1.63, 48.21], [-6.25, -4.4, 48.21], [-8.17, -2.19, 48.21], [-6.57, -2.74, 47.51], [-1.45, 1.69, 46.37], [-6.57, -2.74, 45.67], [-2.72, 0.58, 45.67], [-1.77, 3.36, 45.67], [-7.53, -5.51, 45.67], [-2.09, 5.02, 44.97], [-6.57, -2.74, 43.83], [-2.09, 5.02, 43.13], [-7.84, -3.85, 43.13], [-6.89, -1.08, 43.13], [-3.05, 2.25, 43.13], [-1.45, 1.69, 42.43], [-2.09, 5.02, 41.29], [-1.45, 1.69, 40.59], [-5.28, -1.63, 40.59], [-6.25, -4.4, 40.59], [-8.17, -2.19, 40.59], [-6.57, -2.74, 39.89], [-1.45, 1.69, 38.75], [-6.57, -2.74, 38.05], [-2.72, 0.58, 38.05], [-1.77, 3.36, 38.05], [-7.53, -5.51, 38.05], [-2.08, 5.02, 37.35], [-6.67, -2.82, 36.23], [-2.18, 5.01, 35.5], [-7.98, -3.88, 35.52], [-6.99, -1.17, 35.49], [-3.04, 2.21, 35.43], [-1.49, 1.73, 34.57], [-2.28, 5.11, 33.69], [-0.57, 2.3, 33.01], [-5.65, -2.41, 33.42], [-5.94, -4.65, 32.44], [-8.31, -1.57, 32.75], [-6.52, -1.04, 32.26], [-5.29, 6.12, 53.95], [-2.72, 8.34, 53.26], [-6.53, 5.05, 53.2], [-3.68, -2.24, 53.2], [-3.74, 5.59, 53.2], [-4.01, -0.53, 52.6], [-2.73, 8.35, 51.38], [-4.0, -0.53, 50.75], [-4.0, 7.24, 50.69], [-1.13, 0.02, 50.68], [-4.98, -3.29, 50.68], [-5.29, 6.13, 50.03], [-4.01, -0.52, 48.91], [-5.29, 6.13, 48.21], [-9.12, 2.8, 48.21], [-2.41, 6.68, 48.21], [-2.41, -1.08, 48.21], [-2.73, 8.35, 47.51], [-5.29, 6.13, 46.37], [-2.73, 8.35, 45.67], [-6.56, 5.02, 45.67], [-3.69, -2.19, 45.67], [-3.69, 5.58, 45.67], [-4.01, -0.52, 44.97], [-2.73, 8.35, 43.83], [-4.01, -0.52, 43.13], [-4.0, 7.24, 43.13], [-1.13, 0.03, 43.13], [-4.97, -3.29, 43.13], [-5.29, 6.13, 42.43], [-4.01, -0.52, 41.29], [-5.29, 6.13, 40.59], [-9.12, 2.8, 40.59], [-2.41, 6.68, 40.59], [-2.41, -1.08, 40.59], [-2.73, 8.35, 39.89], [-5.29, 6.13, 38.75], [-2.73, 8.35, 38.05], [-6.56, 5.02, 38.05], [-3.69, -2.19, 38.05], [-3.69, 5.58, 38.05], [-4.0, -0.52, 37.41], [-2.68, 8.47, 36.2], [-4.15, -0.62, 35.61], [-3.97, 7.3, 35.6], [-1.1, 0.11, 35.37], [-5.02, -3.39, 35.62], [-5.25, 6.11, 35.06], [-4.42, -0.84, 33.84], [-5.59, 5.95, 33.2], [-9.01, 2.79, 33.05], [-2.5, 6.92, 33.09], [-2.7, -1.16, 33.39], [-3.07, 8.67, 32.41]], "largest_force_eV_per_A": 0.025}, "notes_on_the_results": {"warnings": ["Alone, the slab of Si has states deep in its gap, as a face that isn't fully reconstructed does. Its bare levels, the dipole and the work may therefore be far from a real surface's, and so may the line-up where the crystals hardly bond.", "The joined cell has next to no gap in r²SCAN, so the offsets depend on how the states there are filled.", "The joined cell has rearranged, moving an atom of O in Cu₂O by 1.7 Å, and another search could end elsewhere.", "The crystals have begun to react or mix, and the values include that. These atoms have lost at least half of their shortest bonds to their own crystal, and are bonded to the other: 1 Cu of Cu₂O (from O to Si)."]}, "run_times": ["structure search with the learned potential PET-MAD and D3 (281 atoms): 727 s on 16 vCPUs (AMD EPYC).", "r²SCAN+rVV10 potentials and edges of a bulk crystal in our DFT code, 2 runs (2 to 6 atoms): 5 to 6 s each on 16 vCPUs (AMD EPYC, Intel Xeon).", "HSE06 band edges of a bulk crystal in our DFT code, 2 runs (2 to 6 atoms): 6 to 9 s each on 16 vCPUs (AMD EPYC, Intel Xeon).", "r²SCAN+rVV10 relaxation of a slab in our DFT code, 3 runs (119 to 281 atoms): 78 to 1,501 s each on 16 vCPUs (AMD EPYC, Intel Xeon).", "r²SCAN+rVV10 single point of a slab in our DFT code (281 atoms): 825 s on 60 vCPUs (AMD EPYC).", "r²SCAN+rVV10 single point of a slab in our DFT code, 2 runs (119 to 162 atoms): 99 to 587 s each on 16 vCPUs (AMD EPYC, Intel Xeon)."]}